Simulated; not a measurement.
{"property": "nucleation of a metal on a surface: a small cluster", "metal": "Ni", "atoms": 3, "substrate": "monolayer 1T-SnS₂", "series": ["Ni clusters on monolayer 1T-SnS₂, by the number of atoms", "Clusters of 3 atoms on monolayer 1T-SnS₂, by the metal", "Clusters of 3 Ni atoms, by the substrate"], "slab": "It's one free-standing layer. Its cell has 48 atoms.", "method": "Plane-wave PAW DFT, with a dipole correction, a 2×2 k-mesh and 0.03 eV of Gaussian smearing, from which the energies are extrapolated to none. r²SCAN+rVV10 (cutoff 510 eV) chose the structures. PBEsol (420 eV) and rev-vdW-DF2 (420 eV) relaxed those again wherever they give a value, with no wider search. Each of these has its own lattice constant. In the DFT code each final energy had a search for lower electronic states with collinear spins, which doesn't try every magnetic order. There is no spin–orbit, zero-point or thermal term, and no vibrations were calculated. The free atom is in each method's lowest state, which needn't be the real atom's.", "search": "The learned potentials PET-MAD-S v1.6.0 and PET-OMat-S v1.0.0 (with D3) and a third one relaxed 530 random, grown and altered starts, and any that split or came within 4.3 Å of its periodic image was dropped. r²SCAN+rVV10 at 450 eV on a 1×1 k-mesh shifted off Γ began to relax 9 of their low structures, and went on with 3, of which 1 had the full settings. A potential also chose some of the relaxations' steps, but every structure here ends on DFT's own forces (at most 0.06 eV/Å, or 0.08 in the other relaxed methods).", "definitions": "On the learned potentials most of this metal's clusters break bonds of this surface, so flat and heaped ones aren't compared. The energies are of the lowest structure that was met by relaxing clusters onto the surface, and include any reaction, so the binding against free atoms is only a lower bound. A positive binding is a gain.", "known_errors": "This method missed our own marks against measurements. In r²SCAN+rVV10, dimers' binding on metals had a median error of 47% (0.09 eV; always guessing the measured median gives 34%), too strong in 6 of 14, with the right sign in 10 of 11 changes over 0.1 eV. Lone atoms' binding, nearly all on metals, had a median error of 26% (0.53 eV; always guessing the measured median gives 15%), too strong in 21 of 26, with the right sign in 48 of 62 changes over 0.1 eV. Whether the flat cluster of six is the lower gave the observed wetting in 50 of 59 pairs, and wrongly said 'wets' in 9 and 'does not wet' in 0, while guessing that metals alone are wetted gets 50. No nitride, silica or passivated face was among these. A search of twice the effort from another seed, on 5 random pairs of this sort, ended over 0.1 eV lower for 3 of 10 structures and as much higher for 1 (by at most 0.6 eV, or 4% of that one's binding against free atoms).", "doubts": ["Some of these results are doubtful; see the notes after them."], "energies_eV": {"binding per atom, against lone adatoms": {"r²SCAN+rVV10": 0.03, "PBEsol": 0.0, "rev-vdW-DF2": 0.0}, "energy per atom over the bulk metal": {"r²SCAN+rVV10": 0.44, "PBEsol": 0.22, "rev-vdW-DF2": 0.23}, "binding per atom, against free atoms": {"r²SCAN+rVV10": 4.4, "PBEsol": 5.24, "rev-vdW-DF2": 4.65}}, "agreement_on_the_sign": {"binding per atom, against lone adatoms": "too close to tell, as a value is within 0.04 eV of zero"}, "structures_in_r²SCAN+rVV10": {"surface_cell_ang": [[14.62, 0.0], [7.31, 12.66]], "lowest": {"shape": "planar", "distances_between_neighbours_ang": [2.36, 2.36], "each_atom's_nearest_in_the_slab_ang": ["S 2.25, S 2.25, Sn 2.39", "S 2.14, S 2.16, S 2.18", "S 2.14, S 2.16, S 2.18"], "heights_over_the_clean_slab's_highest_atom_but_H_ang": [-0.84, 0.0, 0.0], "slab_bonds_parted": {"S–Sn": 5}, "largest_move_of_a_slab_atom_but_H_ang": 1.58, "bader_charge_e": 0.82, "atoms'_Hirshfeld_moments_muB": [0.0, 0.0, 0.0], "moment_of_the_cell_muB": 0.0, "highest_filled_and_lowest_empty_level_on_the_mesh_from_the_vacuum_eV": [-5.77, -5.26], "binding_within_the_cluster_lifted_off_and_frozen_eV": 3.75, "binding_of_that_frozen_cluster_to_the_slab_eV": 9.46, "distance_to_its_periodic_image_ang": 11.2, "atoms_from_its_middle_ang": ["Ni 0.82 0.47 -0.56", "Ni 0.44 -1.70 0.28", "Ni -1.25 1.23 0.28"], "nearest_slab_atoms_ang": ["S -1.53 -0.88 0.51", "S 0.52 2.44 0.49", "S 2.37 -0.77 0.49", "S -3.11 2.36 0.47", "S 0.49 -3.87 0.47", "Sn 2.64 1.53 -1.68", "Sn -0.99 1.23 -2.29", "Sn 0.57 -1.47 -2.29"]}}, "lone_adatom": {"binding_against_the_free_atom_eV": {"r²SCAN+rVV10": 4.37, "PBEsol": 5.24, "rev-vdW-DF2": 4.65}, "in_r²SCAN+rVV10": {"each_atom's_nearest_in_the_slab_ang": ["S 2.15, S 2.15, S 2.15, Sn 2.36"], "heights_over_the_clean_slab's_highest_atom_but_H_ang": [0.03], "largest_move_of_a_slab_atom_but_H_ang": 0.86, "bader_charge_e": 0.32, "atoms'_Hirshfeld_moments_muB": [0.0], "moment_of_the_cell_muB": 0.0, "highest_filled_and_lowest_empty_level_on_the_mesh_from_the_vacuum_eV": [-6.01, -5.17]}}, "free_atom's_unpaired_electrons": {"r²SCAN+rVV10": 2.0, "PBEsol": 2.0, "rev-vdW-DF2": 2.0, "HSE06+D3(BJ)": 2.0}, "bulk_metal_cohesive_energy_eV": {"r²SCAN+rVV10": 4.85, "PBEsol": 5.46, "rev-vdW-DF2": 4.88}, "clean_slab_in_r²SCAN+rVV10": {"band_edges_from_the_vacuum_on_a_3x3_mesh_through_Gamma_eV": [-7.12, -5.16]}, "other_runs": "Those of the lone adatom, the clean slab and the other references are in this pair's record of two atoms, and each smaller cluster's in its own.", "notes_on_the_results": {"doubts": ["An atom of the lowest cluster of 2 lies 1.0 Å below the slab's highest atom but H, and so in the surface or a hollow of it.", "An atom of the lowest cluster lies 0.8 Å below the slab's highest atom but H, and so in the surface or a hollow of it.", "On the learned potentials, bonds of the slab parted under 91% of the clusters of four that were let down on it. Such structures are many, so a lower one may well have been missed, for the lone adatom too.", "The program questioned the state or energy of the free atom in rev-vdW-DF2 (unfinished_search)."]}, "run_times": ["relaxations with a learned potential, and not DFT, 2 runs (51 atoms): 6 to 13 s each on one shared H100.", "search for a cluster's structures on the learned potential PET-MAD-S v1.6.0 (51 atoms): 485 s on 8 vCPUs (AMD EPYC).", "search for a cluster's structures on the learned potential PET-OMat-S v1.0.0 (51 atoms): 259 s on 8 vCPUs (Intel Xeon).", "r²SCAN+rVV10 points of a first look at a cluster, in the DFT code, 6 runs (51 atoms): 90 to 429 s each on 8 vCPUs (AMD EPYC, AMD EPYC 9755, Intel Xeon).", "r²SCAN+rVV10 points of a first look at a cluster (first steps chosen on PET-MAD-S v1.6.0, corrected to them), in the DFT code, 2 runs (51 atoms): 171 to 213 s each on 8 vCPUs (Intel Xeon).", "r²SCAN+rVV10 points of a first look at a cluster (first steps chosen on PET-OMat-S v1.0.0, corrected to them), in the DFT code (51 atoms): 296 s on 8 vCPUs (Intel Xeon).", "r²SCAN+rVV10 points that relax a cluster, in the DFT code (51 atoms): 193 s on 8 vCPUs (AMD EPYC).", "r²SCAN+rVV10 points that relax a cluster (first steps chosen on PET-MAD-S v1.6.0, corrected to them), in the DFT code (51 atoms): 226 s on 8 vCPUs (AMD EPYC).", "r²SCAN+rVV10 points that relax a cluster (first steps chosen on PET-OMat-S v1.0.0, corrected to them), in the DFT code (51 atoms): 44 s on 8 vCPUs (AMD EPYC).", "r²SCAN+rVV10 points that relax a cluster, with the search for lower states (first steps chosen on PET-MAD-S v1.6.0, corrected to them), in the DFT code (51 atoms): 456 s on 16 vCPUs (AMD EPYC).", "PBEsol points that relax a cluster, with the search for lower states (first steps chosen on PET-MAD-S v1.6.0, corrected to them), in the DFT code (51 atoms): 148 s on 16 vCPUs (AMD EPYC).", "rev-vdW-DF2 points that relax a cluster, with the search for lower states (first steps chosen on PET-MAD-S v1.6.0, corrected to them), in the DFT code (51 atoms): 182 s on 16 vCPUs (AMD EPYC).", "r²SCAN+rVV10 single points of a cluster lifted off its slab, with the search for lower states, in the DFT code (3 atoms): 365 s on 8 vCPUs (AMD EPYC 9755)."]}